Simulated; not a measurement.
{"step": "Ru(CH2CHCHCH2)* + O* → Ru(CH2CHCCH2)* + OH*", "face": "Ru(10-15)", "method": "r²SCAN+rVV10 single points in two plane-wave PAW programs, our DFT code and VASP 6.6.1 (at 600 eV, mostly on its GW or hard potentials, with real-space projectors and from a rough start in RPBE), on a saddle and the minima on its two sides, as rev-vdW-DF2 made them from a learned potential's path. They share the slab of 80 atoms, the k-mesh and the smearing. Both values are without spin, so that they can be compared. rev-vdW-DF2 found no moment at the saddle, though r²SCAN may have a lower, magnetic state. The minima needn't be the lowest states of the reactants and products, and a star marks what is adsorbed. This tests the programs, and says nothing of the functional's own error.", "bonded": {"before": "Ru to 5 Ru; C to 1 Ru; O to 2 Ru", "top": "Ru to 5 Ru; C to 1 Ru (×2); O to 2 Ru", "after": "Ru to 5 Ru; C to 1 Ru (×2); O to 2 Ru"}, "top_above_the_minimum_before_it_eV": {"our DFT code": 1.197, "VASP": 1.191, "difference": "0.006 eV, 0.5% of their mean size"}, "top_above_the_minimum_after_it_eV": {"our DFT code": 0.758, "VASP": 0.754, "difference": "0.004 eV, 0.5% of their mean size"}, "run_times": ["r²SCAN+rVV10 single point on a slab in our DFT code, with a search for lower electronic states, 3 runs (92 atoms): 325 to 781 s each on 16 vCPUs (AMD EPYC, Intel Xeon)."]}